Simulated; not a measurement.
{"property": "nucleation of a metal on a surface: a small cluster, flat against heaped", "metal": "Re", "atoms": 5, "substrate": "Al(111)", "series": ["Re clusters on Al(111), by the number of atoms", "Clusters of 5 atoms on Al(111), by the metal", "Clusters of 5 Re atoms, by the substrate"], "slab": "The slab was cut from the bulk crystal, and its lowest 32 atoms are held. Its cell has 64 atoms.", "method": "Plane-wave PAW DFT, with a dipole correction, a 3×3 k-mesh and 0.15 eV of Gaussian smearing, from which the energies are extrapolated to none. r²SCAN+rVV10 (cutoff 450 eV) chose the structures. RPBE (420 eV) and PBEsol (420 eV) relaxed those again wherever they give a value, with no wider search. Each of these has its own lattice constant. In the DFT code each final energy had a search for lower electronic states with collinear spins, which doesn't try every magnetic order. There is no spin–orbit, zero-point or thermal term, and no vibrations were calculated. The free atom is in each method's lowest state, which needn't be the real atom's.", "search": "The learned potentials PET-MAD-S v1.6.0 and PET-OMat-S v1.0.0 (with D3) relaxed 240 random, grown and altered starts, and any that split or came within 4.3 Å of its periodic image was dropped. r²SCAN+rVV10 at 450 eV on a 2×2 k-mesh shifted off Γ began to relax 20 of their low structures, and went on with 11, of which 6 had the full settings. A potential also chose some of the relaxations' steps, but every structure here ends on DFT's own forces (at most 0.06 eV/Å, or 0.08 in the other relaxed methods).", "definitions": "A cluster is heaped if an atom sits on top of others, or stands over 1.2 Å above one and clearly further from the slab, so an upright one counts. Any other is called flat, and can be tilted, puckered or even three-dimensional. Either may be a saddle. One under which a bond of the slab has parted counts apart, as reacted. Reactions, alloying and defects weren't searched for. But for their difference, the energies are of the lower of flat and heaped, and a positive binding is a gain.", "known_errors": "This method missed our own marks against measurements. In r²SCAN+rVV10, dimers' binding on metals had a median error of 47% (0.09 eV; always guessing the measured median gives 34%), too strong in 6 of 14, with the right sign in 10 of 11 changes over 0.1 eV. Lone atoms' binding, nearly all on metals, had a median error of 26% (0.53 eV; always guessing the measured median gives 15%), too strong in 21 of 26, with the right sign in 48 of 62 changes over 0.1 eV. Whether the flat cluster of six is the lower gave the observed wetting in 50 of 59 pairs, and wrongly said 'wets' in 9 and 'does not wet' in 0, while guessing that metals alone are wetted gets 50. No nitride, silica or passivated face was among these. A search of twice the effort from another seed, on 25 random pairs of this sort, ended over 0.1 eV lower for 8 of 129 structures and as much higher for 1 (by at most 1.2 eV, or 11% of that one's binding against free atoms). It found 6 forms that the first hadn't, and missed 3. With a denser mesh (and a metal one layer thicker) or a wider sheet, the binding per atom of 12 clusters of four against free atoms moved by at most 0.09 eV (2%). Heaped less flat moved by at most 0.11 eV (10% of its mean size), but for one case whose new search missed the lowest heap, by 2.0 eV.", "doubts": ["Some of these results are doubtful; see the notes after them."], "changes_of_form": ["In PBEsol the flat cluster reacted with the surface.", "Of the flat structures that r²SCAN+rVV10 followed, 8 reacted with the surface. So the one that is given may be barely stable, or a saddle.", "Of the heaped structures that r²SCAN+rVV10 followed, 7 reacted with the surface. So the one that is given may be barely stable, or a saddle."], "structures_in_r²SCAN+rVV10": {"surface_cell_ang": [[11.28, 0.0], [5.64, 9.77]], "flat": {"shape": "planar", "raised_atoms": 0, "distances_between_neighbours_ang": [2.38, 2.41, 2.42, 2.47, 2.52, 2.93, 2.94], "each_atom's_nearest_in_the_slab_ang": ["Al 2.53, Al 2.58, Al 2.63", "Al 2.47, Al 2.57, Al 2.74", "Al 2.41, Al 2.58, Al 2.74", "Al 2.55, Al 2.61, Al 2.61", "Al 2.45, Al 2.49, Al 2.66"], "heights_over_the_clean_slab's_highest_atom_but_H_ang": [1.89, 1.84, 1.71, 1.82, 1.97], "largest_move_of_a_slab_atom_but_H_ang": 0.63, "atoms'_Hirshfeld_moments_muB": [0.6, 0.8, 0.3, 0.2, -0.8], "moment_of_the_cell_muB": 1.2, "work_function_eV": 4.62, "binding_within_the_cluster_lifted_off_and_frozen_eV": 14.11, "binding_of_that_frozen_cluster_to_the_slab_eV": 14.3, "distance_to_its_periodic_image_ang": 6.5, "atoms_from_its_middle_ang": ["Re 2.16 -1.07 0.04", "Re 1.67 1.30 -0.01", "Re -0.85 1.46 -0.13", "Re -0.30 -0.88 -0.02", "Re -2.67 -0.81 0.12"], "nearest_slab_atoms_ang": ["Al -0.24 0.41 -2.22", "Al -3.09 0.75 -1.71", "Al 2.56 0.32 -2.09", "Al -1.78 -2.12 -1.79", "Al 0.98 -2.12 -1.94", "Al 0.78 3.02 -1.70", "Al -1.93 3.16 -1.75", "Al 3.95 -1.97 -1.67", "Al -4.48 -1.90 -1.51", "Al 3.58 2.77 -1.31"]}, "heaped": {"shape": "three-dimensional", "raised_atoms": 1, "distances_between_neighbours_ang": [2.35, 2.37, 2.37, 2.45, 2.46, 2.66, 2.83, 2.83], "each_atom's_nearest_in_the_slab_ang": ["Al 2.51, Al 2.56, Al 2.66", "Al 2.45, Al 2.45, Al 2.62, Al 2.73", "Al 2.52, Al 2.56, Al 2.66", "Al 3.72", "Al 2.51, Al 2.51, Al 2.68"], "heights_over_the_clean_slab's_highest_atom_but_H_ang": [1.8, 1.73, 1.81, 3.51, 1.92], "largest_move_of_a_slab_atom_but_H_ang": 0.79, "atoms'_Hirshfeld_moments_muB": [0.0, 0.0, 0.0, 0.0, 0.7], "moment_of_the_cell_muB": 0.8, "work_function_eV": 4.17, "binding_within_the_cluster_lifted_off_and_frozen_eV": 15.05, "binding_of_that_frozen_cluster_to_the_slab_eV": 13.09, "distance_to_its_periodic_image_ang": 7.7, "atoms_from_its_middle_ang": ["Re 0.90 -1.01 -0.35", "Re -1.92 -1.10 -0.43", "Re -0.41 1.29 -0.34", "Re -0.60 -0.34 1.36", "Re 2.03 1.16 -0.24"], "nearest_slab_atoms_ang": ["Al -1.42 -2.84 -2.08", "Al -3.18 0.17 -2.10", "Al 2.66 -0.26 -2.20", "Al 1.12 2.42 -2.21", "Al -0.40 -0.22 -2.36", "Al 1.33 -2.75 -2.18", "Al -1.72 2.51 -2.18", "Al 3.89 2.24 -1.84", "Al -4.10 -2.38 -1.47"]}, "reacted": {"shape": "three-dimensional", "distances_between_neighbours_ang": [2.44, 2.46, 2.61, 2.73, 2.75, 2.8, 2.95, 3.0, 3.15], "each_atom's_nearest_in_the_slab_ang": ["Al 2.51, Al 2.53, Al 2.61, Al 2.62, Al 2.63, Al 2.65", "Al 2.58, Al 2.61, Al 2.62, Al 2.68, Al 2.71, Al 2.72", "Al 2.57, Al 2.59, Al 2.62, Al 2.63, Al 2.63, Al 2.69", "Al 2.58, Al 2.60, Al 2.61, Al 2.63, Al 2.65, Al 2.70", "Al 2.60, Al 2.64, Al 2.66"], "heights_over_the_clean_slab's_highest_atom_but_H_ang": [-0.42, 1.85, 1.02, -0.36, 2.02], "slab_bonds_parted": {"Al–Al": 37}, "largest_move_of_a_slab_atom_but_H_ang": 3.16, "atoms'_Hirshfeld_moments_muB": [0.0, 0.0, 0.0, 0.0, 0.0], "moment_of_the_cell_muB": 0.0, "work_function_eV": 4.36, "distance_to_its_periodic_image_ang": 7.4, "atoms_from_its_middle_ang": ["Re 0.50 0.78 -1.24", "Re 2.00 0.41 1.03", "Re 0.16 -1.51 0.20", "Re -2.23 -0.34 -1.18", "Re -0.42 0.66 1.20"], "nearest_slab_atoms_ang": ["Al -1.02 0.70 -3.24", "Al 1.95 0.52 -3.30", "Al 0.73 -3.89 -0.59", "Al -2.44 -1.96 -3.18", "Al 3.77 2.26 1.41", "Al 0.09 -1.67 -2.39", "Al -1.69 2.13 -0.60", "Al -2.19 -1.24 1.36", "Al 2.99 1.62 -1.06", "Al 0.60 2.97 -2.65", "Al 2.38 -1.04 -1.12", "Al 2.49 -2.25 1.14", "Al -3.75 0.49 -3.16", "Al 0.91 2.82 0.40", "Al -4.34 -1.61 -0.19", "Al 4.53 -0.29 0.48", "Al -1.90 -3.05 -0.64", "Al -4.56 1.09 -0.71"]}}, "lone_adatom": {"binding_against_the_free_atom_eV": {"r²SCAN+rVV10": 4.12, "RPBE": 3.85, "PBEsol": 5.09}, "in_r²SCAN+rVV10": {"each_atom's_nearest_in_the_slab_ang": ["Al 2.37, Al 2.37, Al 2.53, Al 2.62"], "heights_over_the_clean_slab's_highest_atom_but_H_ang": [1.55], "largest_move_of_a_slab_atom_but_H_ang": 0.43, "atoms'_Hirshfeld_moments_muB": [1.2], "moment_of_the_cell_muB": 1.2, "work_function_eV": 4.05}}, "free_atom's_unpaired_electrons": {"r²SCAN+rVV10": 5.0, "RPBE": 5.0, "PBEsol": 5.0}, "bulk_metal_cohesive_energy_eV": {"r²SCAN+rVV10": 7.96, "RPBE": 7.04, "PBEsol": 8.79}, "clean_slab_in_r²SCAN+rVV10": {"work_function_eV": 4.14}, "other_runs": "Those of the lone adatom, the clean slab and the other references are in this pair's record of two atoms, and each smaller cluster's in its own.", "notes_on_the_results": {"doubts": ["Under the reacted cluster of 4, a slab atom over 4.5 Å away moved by 2.7 Å, so its energy may include a change of the surface itself.", "With 5 Re, a heaped structure that was about 0.7 eV lower on the rough settings didn't keep that form as it was relaxed further. So the heaped one that is left lies high, and the energies that would rest on it are left out.", "No structure on an intact surface was found with 4 Re, so the energies use the reacted one, and include its reaction.", "With 2, 3 and 5 Re a reacted structure lies lower in r²SCAN+rVV10, so the intact ones that the energies use are only metastable."]}, "run_times": ["search for a cluster's structures on the learned potential PET-MAD-S v1.6.0 (69 atoms): 847 s on 8 vCPUs (AMD EPYC).", "search for a cluster's structures on the learned potential PET-OMat-S v1.0.0 (69 atoms): 601 s on 8 vCPUs (AMD EPYC).", "r²SCAN+rVV10 points of a first look at a cluster (first steps chosen on PET-MAD-S v1.6.0, corrected to them), in the DFT code, 12 runs (69 atoms): 18 to 36 s each on one H100.", "r²SCAN+rVV10 points of a first look at a cluster (first steps chosen on PET-OMat-S v1.0.0, corrected to them), in the DFT code, 8 runs (69 atoms): 18 to 31 s each on one H100.", "r²SCAN+rVV10 points that relax a cluster (first steps chosen on PET-OMat-S v1.0.0, corrected to them), in the DFT code, 3 runs (69 atoms): 26 to 37 s each on one H100.", "r²SCAN+rVV10 points that relax a cluster (first steps chosen on PET-MAD-S v1.6.0, corrected to them), in the DFT code, 4 runs (69 atoms): 37 to 60 s each on one H100.", "r²SCAN+rVV10 points that relax a cluster, with the search for lower states (first steps chosen on PET-MAD-S v1.6.0, corrected to them), in the DFT code, 4 runs (69 atoms): 51 to 123 s each on one H100.", "r²SCAN+rVV10 points that relax a cluster, with the search for lower states (first steps chosen on PET-OMat-S v1.0.0, corrected to them), in the DFT code, 2 runs (69 atoms): 27 to 72 s each on one H100.", "RPBE points that relax a cluster, with the search for lower states (first steps chosen on PET-MAD-S v1.6.0, corrected to them), in the DFT code, 2 runs (69 atoms): 26 to 36 s each on one H100.", "PBEsol points that relax a cluster, with the search for lower states (first steps chosen on PET-MAD-S v1.6.0, corrected to them), in the DFT code, 2 runs (69 atoms): 24 to 58 s each on one H100.", "r²SCAN+rVV10 single points of a cluster lifted off its slab, with the search for lower states, in the DFT code, 2 runs (5 atoms): 16 to 23 s each on one H100."]}